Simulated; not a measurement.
{"formula": "ZrO(SO4)", "space_group": "Pnma", "property": "band gap", "method": {"name": "HSE06, without phonons or spin–orbit coupling, but for the values that name the coupling", "program": "dft"}, "structure": {"cell": {"a": 11.675, "b": 5.563, "c": 6.964}, "sites": [["Zr", "4c", 0.0607, 0.25, 0.1618], ["S", "4c", 0.3462, 0.25, 0.9733], ["O", "4a", 0, 0, 0], ["O", "4c", 0.2253, 0.25, 0.0348], ["O", "4c", 0.4182, 0.25, 0.1476], ["O", "8d", 0.1318, 0.532, 0.3618]], "relaxed_in": "r²SCAN", "starting_structure": "a guess, made by putting other elements into another crystal's structure, and relaxing or resizing it with learned potentials"}, "values": {"band_gap_eV": 5.38, "gap_type": "direct", "valence_top_at": "Γ", "conduction_bottom_at": "Γ", "least_direct_gap_eV": 5.38, "band_gap_with_spin_orbit_eV": 5.38}, "ground_state": {"method": "r²SCAN", "program": "dft", "energy_above_hull_meV_per_atom": 4, "band_gap_eV": 4.31, "magnetic_order": "none"}, "notes_on_the_results": {"notes": ["Spin–orbit coupling doesn't change the gap in r²SCAN on this structure, and so is taken not to change HSE06's."], "on_the_method": {"known_error": "In our tests on crystals other than halides to which it gave 4 to 6 eV, HSE06 missed 14 measured band gaps by 0.4 eV on average, nearly always too narrow, and 28 edges of absorption by as much, either way."}}, "run_times": {"this_property": ["HSE06 single point with band energies (28 atoms, 18 k-points, bands at 5 k-points): 35 s on 16 vCPUs (AMD EPYC).", "r²SCAN+SOC single point with band energies (28 atoms, 24 k-points, with a search for the band edges over many further k-points): 24 s on 16 vCPUs (AMD EPYC).", "Together these used 16 vCPU-minutes.", "Of these, the runs added for a study of the band edges with spin–orbit coupling (methods run: r²SCAN+SOC) used 6.4 vCPU-minutes.", "A calculation may also rest on runs that weren't added for it."]}}